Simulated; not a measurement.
{"series": "Selective deposition: Ru(cymene)(chd) [(1,3-cyclohexadiene)(p-cymene)ruthenium] on a layer of each inhibitor on amorphous SiO₂ with 4.1 OH per nm²", "what_changes": "the inhibitor", "about": "These values are gathered from the members' own records, and the series may have further members that aren't given here. A pair of members is compared in the methods that have both. The methods disagree on it if two put it in opposite orders, each by more than any stated margin, and it's otherwise too close to tell if one is within that margin. Signs are counted likewise. A percentage is null where the mean size is within the margin. Agreement between methods doesn't show that they're right.", "quantities": [{"quantity": "the whole precursor's adsorption energy on the full layer, in eV", "methods_and_checks": ["Plane-wave PAW DFT on slabs in the DFT code. Learned potentials proposed the structures, r²SCAN+rVV10 converged them, and any other method is a single point on those. Energies have no zero-point terms. Each member has the fastest of its searched reactions, by transition-state theory at 250 °C and 10 Pa, so the sort can change along the series. A product can fall back until its by-product leaves, or until a further step uses it up, which is assumed to take a second. An H atom that splits off an arriving molecule on a metal is assumed not to return. The layer is one packing in a small periodic cell, on an ideal slab, and a missing molecule repeats in every cell. A real layer has a range of gaps, and boundaries and dirt, and can spread aside to make room. A co-reactant can also change it, as by hydrolysing a silane's remaining ligands. So these numbers don't say whether a real film grows. No barrier in a layer has been checked against a measurement. Forty cases on layers were searched again, from another seed and with twice the effort. In r²SCAN+rVV10, 76 bound states moved by 0.06 eV on average (5% of the binding), and three were lower by 0.2 to 0.9 eV. 126 reactions' tops moved by 0.15 eV (13% of their mean distance from the gas's level): 12 were lower by 0.2 to 1.3 eV, and 14 higher by 0.2 to 1.0. So the fastest rate at 250 °C moved over a hundredfold on 17 of 75 faces. Both searches share their potentials and their rules for sites, and can miss the same path. These are calculated steps on ideal slabs, and no forecast of whether or where a film grows, even where the methods agree. A rule that we built on such steps called 22 of 50 published cases of selective deposition rightly (44%), where always saying “no selectivity” gets 25."], "members": [{"member": "SiMe₃(NMe₂) [(dimethylamino)trimethylsilane]", "r²SCAN+rVV10": -0.68, "rev-vdW-DF2": -0.58, "optB88-vdW": -0.99, "HSE06-D3(BJ)": -0.73, "ωB97M-V": -0.87}]}, {"quantity": "the energy of the fastest reaction's top on the full layer, from the reactants, in eV", "methods_and_checks": ["Plane-wave PAW DFT on slabs in the DFT code. Learned potentials proposed the structures, r²SCAN+rVV10 converged them, and any other method is a single point on those. Energies have no zero-point terms. Each member has the fastest of its searched reactions, by transition-state theory at 250 °C and 10 Pa, so the sort can change along the series. A product can fall back until its by-product leaves, or until a further step uses it up, which is assumed to take a second. An H atom that splits off an arriving molecule on a metal is assumed not to return. The layer is one packing in a small periodic cell, on an ideal slab, and a missing molecule repeats in every cell. A real layer has a range of gaps, and boundaries and dirt, and can spread aside to make room. A co-reactant can also change it, as by hydrolysing a silane's remaining ligands. So these numbers don't say whether a real film grows. No barrier in a layer has been checked against a measurement. Forty cases on layers were searched again, from another seed and with twice the effort. In r²SCAN+rVV10, 76 bound states moved by 0.06 eV on average (5% of the binding), and three were lower by 0.2 to 0.9 eV. 126 reactions' tops moved by 0.15 eV (13% of their mean distance from the gas's level): 12 were lower by 0.2 to 1.3 eV, and 14 higher by 0.2 to 1.0. So the fastest rate at 250 °C moved over a hundredfold on 17 of 75 faces. Both searches share their potentials and their rules for sites, and can miss the same path. These are calculated steps on ideal slabs, and no forecast of whether or where a film grows, even where the methods agree. A rule that we built on such steps called 22 of 50 published cases of selective deposition rightly (44%), where always saying “no selectivity” gets 25."], "members": [{"member": "SiMe₃(NMe₂) [(dimethylamino)trimethylsilane]", "note": "O–H* + Ru(cymene)(chd) → O–Ru(cymene)(chd·H)*.", "r²SCAN+rVV10": 2.34, "rev-vdW-DF2": 2.5, "optB88-vdW": 1.94, "HSE06-D3(BJ)": 2.55, "ωB97M-V": 2.42}]}, {"quantity": "the whole precursor's adsorption energy on the layer with one molecule missing, in eV", "methods_and_checks": ["Plane-wave PAW DFT on slabs in the DFT code. Learned potentials proposed the structures, r²SCAN+rVV10 converged them, and any other method is a single point on those. Energies have no zero-point terms. Each member has the fastest of its searched reactions, by transition-state theory at 250 °C and 10 Pa, so the sort can change along the series. A product can fall back until its by-product leaves, or until a further step uses it up, which is assumed to take a second. An H atom that splits off an arriving molecule on a metal is assumed not to return. The layer is one packing in a small periodic cell, on an ideal slab, and a missing molecule repeats in every cell. A real layer has a range of gaps, and boundaries and dirt, and can spread aside to make room. A co-reactant can also change it, as by hydrolysing a silane's remaining ligands. So these numbers don't say whether a real film grows. No barrier in a layer has been checked against a measurement. Forty cases on layers were searched again, from another seed and with twice the effort. In r²SCAN+rVV10, 76 bound states moved by 0.06 eV on average (5% of the binding), and three were lower by 0.2 to 0.9 eV. 126 reactions' tops moved by 0.15 eV (13% of their mean distance from the gas's level): 12 were lower by 0.2 to 1.3 eV, and 14 higher by 0.2 to 1.0. So the fastest rate at 250 °C moved over a hundredfold on 17 of 75 faces. Both searches share their potentials and their rules for sites, and can miss the same path. These are calculated steps on ideal slabs, and no forecast of whether or where a film grows, even where the methods agree. A rule that we built on such steps called 22 of 50 published cases of selective deposition rightly (44%), where always saying “no selectivity” gets 25."], "members": [{"member": "SiMe₃(NMe₂) [(dimethylamino)trimethylsilane]", "r²SCAN+rVV10": -0.9, "rev-vdW-DF2": -0.79, "optB88-vdW": -1.2, "HSE06-D3(BJ)": -0.96, "ωB97M-V": -1.06}]}, {"quantity": "the energy of the fastest reaction's top on the layer with one molecule missing, from the reactants, in eV", "methods_and_checks": ["Plane-wave PAW DFT on slabs in the DFT code. Learned potentials proposed the structures, r²SCAN+rVV10 converged them, and any other method is a single point on those. Energies have no zero-point terms. Each member has the fastest of its searched reactions, by transition-state theory at 250 °C and 10 Pa, so the sort can change along the series. A product can fall back until its by-product leaves, or until a further step uses it up, which is assumed to take a second. An H atom that splits off an arriving molecule on a metal is assumed not to return. The layer is one packing in a small periodic cell, on an ideal slab, and a missing molecule repeats in every cell. A real layer has a range of gaps, and boundaries and dirt, and can spread aside to make room. A co-reactant can also change it, as by hydrolysing a silane's remaining ligands. So these numbers don't say whether a real film grows. No barrier in a layer has been checked against a measurement. Forty cases on layers were searched again, from another seed and with twice the effort. In r²SCAN+rVV10, 76 bound states moved by 0.06 eV on average (5% of the binding), and three were lower by 0.2 to 0.9 eV. 126 reactions' tops moved by 0.15 eV (13% of their mean distance from the gas's level): 12 were lower by 0.2 to 1.3 eV, and 14 higher by 0.2 to 1.0. So the fastest rate at 250 °C moved over a hundredfold on 17 of 75 faces. Both searches share their potentials and their rules for sites, and can miss the same path. These are calculated steps on ideal slabs, and no forecast of whether or where a film grows, even where the methods agree. A rule that we built on such steps called 22 of 50 published cases of selective deposition rightly (44%), where always saying “no selectivity” gets 25."], "members": [{"member": "SiMe₃(NMe₂) [(dimethylamino)trimethylsilane]", "note": "O–H* + Ru(cymene)(chd) → O–Ru(cymene)(chd·H)*.", "r²SCAN+rVV10": 0.31, "rev-vdW-DF2": 0.52, "optB88-vdW": -0.04, "HSE06-D3(BJ)": 0.39, "ωB97M-V": 0.06}]}]}